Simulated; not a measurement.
{"reaction": "Al(CH3CH(CH3)O)(CH3)2 + HOSiH2OSiH2OH → Al(OSiH2OSiH2OH)(CH3)2 + CH3CH(CH3)OH", "site": "HOSiH2OSiH2OH stands for a pair of neighbouring silanols. The surface is silica.", "what": "Exchange. It breaks Al–O and H–O, and makes Al–O and H–O.", "abbreviations": {"CH3CH(CH3)O": "isopropoxide"}, "about": "In area-selective deposition, unwanted growth often starts at a few sites or flaws of the surface that should stay bare. This is one first reaction at such a site, of a precursor, a fragment of one, an inhibitor, a co-reactant or a by-product. The second reactant is a small molecule that stands for one site of a surface, and its other groups only cap the bonds that would go on into the solid. It's free in the gas, so it lacks the solid's stiffness, crowding and neighbouring sites, and a cap that bends round and binds can set a value or a trend. Each molecule is taken as a monomer, though some dimerise, as many of Al's do. The entropies and rates are those of two free molecules, so they don't give a chance of sticking to a surface. The reaction was listed by rule, so the same pair may react faster in another way, and its molecules may never have been made. A complex may be held by a cap, and needn't be the lowest. Formulas show which atoms were joined at the start, and no multiple bonds.", "method": {"program": "PySCF 2.15.1, in Gaussian basis sets with density fitting. Elements beyond Kr have scalar-relativistic core potentials, and lighter ones no relativity.", "search": "The learned potential OrbMol-v2 searched each molecule's shapes, conformers and spins. It sought the path from random guesses with the bonds half made, and by drawing the free molecules together, and followed each saddle down on both sides. Isomers of one complex are taken to interconvert freely.", "structures": "The lowest few forms of each molecule and the lowest path's saddles were relaxed in ωB97X-D3(BJ), in def2-TZVP with def2-SVP on C and H. So were that path's intermediates, and the reactants' complex and the deepest one where the potential binds them by over 34 kJ/mol, in one whole spin. That functional also gave the harmonic vibrations (by finite differences), the dipoles, the Mayer bond orders and the Hirshfeld charges, whose free atoms are spherical, spin-restricted Hartree–Fock ones.", "energies": "Single points on those structures in def2-TZVPD, with no counterpoise correction. ωB97M-V is the main method, and each molecule has the spin that is lowest in it. Open shells are unrestricted, and so is a singlet saddle, pair's complex or molecule with a partly filled d shell, where ωB97X-D3(BJ) finds that lower. Those states were tested for stability only in that functional, from which the others start. The d⁰ molecules of Cr, Ru and Os were tested too, unless a doubt says otherwise, but are taken as open shells only where all four functionals prefer that by 8 kJ/mol or more, since exact exchange favours it. Other singlet molecules are restricted and untested. r²SCAN has no exact exchange, and usually puts barriers too low. Spin–orbit coupling is left out, but for the levels of free O, OH and halogen atoms, which are from separate first-order PBE0 runs in our DFT code.", "CCSD(T)": "On restricted Hartree–Fock orbitals with a frozen core, in def2-TZVPP, plus MP2's change on going to def2-QZVPP. It isn't extrapolated to a complete basis. Transition metals' outer s and p shells, and the d shells of Ga to Br and In to I, are correlated in these valence bases with no counterpoise correction, which overbinds their saddles and complexes (by up to 26 kJ/mol, or 39%, in a few tests in MP2).", "thermal_terms": "Ideal gases at 1 bar, of rigid rotors with unscaled harmonic vibrations, each in one conformer. The entropy of modes under about 100 cm⁻¹ is damped by Grimme's formula. All the methods share these terms.", "rates": "Transition-state theory from the free reactants over each saddle, with Eckart's tunnelling. That is in series with their meeting, as hard spheres 5 Å across, and with the products' parting, by detailed balance with such a meeting (or for a single product, with its falling apart at kT/h). They're forward rates, in the limit of high pressure, with any complex in a steady state. An error of 10 kJ/mol changes one eightfold at 300 °C. The shared entropies' error can be tenfold too, and isn't in the spread."}, "known_errors": ["Against measurements on small molecules, ωB97M-V missed three of our five marks. Its reaction enthalpies are off by 7 kJ/mol on average (8%) in 27 cases with no transition metal, which passed, and by 20 (24%) in 14 with one, which missed. Its 16 rates of abstraction are off threefold on average, which passed. Its 12 other rates are off twentyfold, and their changes between like cases by 106%, which missed. The worst are its only two of transition metals: Ti(NMe2)4 with NH3 is ten million times too slow, for no known reason, and Fe(CO)4 with H2, which changes spin, 20,000 times too fast. Its 20 activation energies are off by 7 kJ/mol (42%), which missed. In that order CCSD(T), which lacks that Ti case, is off by 6%, 16%, elevenfold, eightfold and 21%. Four more cases have no calculated rate. Nearly all the rates are of silanes and germanes, and none is of Mo, W, Ru, Rh or Ir, nor of an exchange between centres, a silylation, an addition to an oxo or a transfer of O.", "In 47 random cases with a rate, most of them small, a separate search from other random starts gave one over ten times higher in 1 (2%), by 300,000 times, and over ten times lower in 2.", "DFT refines only the potential's lowest saddle for a stage, unless that fails. ", "No site's model was checked against a measurement on a surface. So a small difference between two sites may be chance."], "molecules": {"Al(CH3CH(CH3)O)(CH3)2": {"spin": "singlet", "reacting_bonds": ["Al–O 1.70 Å, order 1.14"], "charges_e": ["Al +0.61"], "dipole_D": 0.99, "symmetry_number": 1}, "HOSiH2OSiH2OH": {"spin": "singlet", "reacting_bonds": ["H–O 0.97 Å, order 0.93"], "dipole_D": 2.44, "symmetry_number": 1}, "Al(OSiH2OSiH2OH)(CH3)2": {"spin": "singlet", "reacting_bonds": ["Al–O 1.75 Å, order 0.94"], "charges_e": ["Al +0.52"], "dipole_D": 3.28, "symmetry_number": 1}, "CH3CH(CH3)OH": {"spin": "singlet", "reacting_bonds": ["H–O 0.96 Å, order 0.98"], "dipole_D": 1.7, "symmetry_number": 1}}, "reaction_enthalpy_at_298_K_kJ_mol": {"ωB97M-V": -81.8, "PW6B95-D3(BJ)": -83.5, "PBE0-D3(BJ)": -81.3, "r²SCAN-D4": -82.8, "CCSD(T)": -83.4, "range": "2.2 kJ/mol, 3% of their mean size", "signs": "agree"}, "of_which_zero_point_kJ_mol": 5.3, "reaction_entropy_at_298_K_J_mol_K": -40.0, "ωB97M-V_reaction_free_energy_at_1_bar_kJ_mol": {"100 °C": -67.9, "200 °C": -65.5, "300 °C": -63.3, "400 °C": -61.4}, "paths": [{"whole_spin": "singlet", "tries": 88, "path": "The lowest found. A lower one may exist.", "stages": [{"no_barrier": "On the potential the free reactants can fall together into the products' complex with no barrier. ωB97X-D3(BJ) single points at 20 places on that approach, from +4 to -172 kJ/mol over those molecules in their lowest spins, show none over 4 kJ/mol, though one between two of them wouldn't show, and that functional and basis tend to bind more than ωB97M-V does."}], "lowest_complexes_found": [{"what": "the products' complex", "enthalpy_over_the_free_reactants_at_298_K_kJ_mol": {"ωB97M-V": -159.4, "PW6B95-D3(BJ)": -157.2, "PBE0-D3(BJ)": -160.5, "r²SCAN-D4": -163.0, "range": "5.8 kJ/mol, 4% of their mean size", "signs": "agree"}, "entropy_at_298_K_J_mol_K": -220.1, "parting": ["Al–O 1.94 Å, order 0.54", "H–O 3.06 Å, order 0.00"], "forming": ["Al–O 1.75 Å, order 0.95", "H–O 0.99 Å, order 0.87"], "charge_on_the_first_reactants_atoms_e": 0.12}, {"what": "the reactants' complex", "enthalpy_over_the_free_reactants_at_298_K_kJ_mol": {"ωB97M-V": -113.7, "PW6B95-D3(BJ)": -112.0, "PBE0-D3(BJ)": -114.4, "r²SCAN-D4": -116.3, "range": "4.3 kJ/mol, 4% of their mean size", "signs": "agree"}, "entropy_at_298_K_J_mol_K": -221.8, "parting": ["Al–O 1.76 Å, order 0.86", "H–O 0.99 Å, order 0.85"], "forming": ["Al–O 3.64 Å, order 0.04", "H–O 1.69 Å, order 0.09"], "other_bonds_between_the_two": ["Al–O 1.98 Å, order 0.48"], "charge_on_the_first_reactants_atoms_e": -0.12}]}], "rates": {"no_saddle": "The methods enter only by the reaction's free energy, so their agreement says nothing of the rate's error.", "°C": [100, 200, 300, 400], "log10_rate_constant_cm3_per_molecule_and_s": {"hard spheres": [-9.5, -9.5, -9.4, -9.4]}, "ωB97M-V_log10_chance_per_collision": [0.0, 0.0, 0.0, 0.0], "ωB97M-V_limited_at_300_°C_by": "the reactants' meeting, so this is only a ceiling, and the need to line up can make the real rate far lower"}, "doubts": ["Some of these results are doubtful; see the notes after them."], "notes_on_the_results": {"doubts": ["In the product the new group has bent back and binds the metal again (Al–O 2.02 Å, order 0.45), which lowers its enthalpy and entropy. A surface may not allow that, unless it's by a neighbouring group of the site itself.", "The proton passes straight from the first OH. "]}, "run_times": ["search over shapes, conformers and spins, with the learned potential OrbMol-v2, 4 runs (11 to 20 atoms): 19 to 100 s each on 4 vCPUs (AMD EPYC, Intel Xeon).", "ωB97X-D3(BJ) relaxations and vibrations, and single points in four functionals, in PySCF, 3 runs (11 to 20 atoms): 267 to 1,589 s each on 8 vCPUs (AMD EPYC, Intel Xeon).", "ωB97X-D3(BJ) relaxations and vibrations, and single points in four functionals, in PySCF (12 atoms): 201 s on 4 vCPUs (AMD EPYC).", "search for a reaction's path, with the learned potential OrbMol-v2 (31 atoms): 955 s on 16 vCPUs (AMD EPYC).", "ωB97X-D3(BJ) single points along a path, in PySCF (31 atoms): 664 s on 16 vCPUs (AMD EPYC).", "ωB97X-D3(BJ) relaxation of a complex, its vibrations, and single points in four functionals, in PySCF, 2 runs (31 atoms): 3,473 to 3,822 s each on 16 vCPUs (AMD EPYC).", "CCSD(T) in a triple-zeta basis, and MP2 in that and a quadruple-zeta one, in PySCF (20 atoms): 2,099 s on 16 vCPUs (Intel Xeon).", "CCSD(T) in a triple-zeta basis, and MP2 in that and a quadruple-zeta one, in PySCF, 2 runs (11 to 12 atoms): 253 to 599 s each on 8 vCPUs (AMD EPYC, Intel Xeon).", "CCSD(T) in a triple-zeta basis, and MP2 in that and a quadruple-zeta one, in PySCF (19 atoms): 2,015 s on 32 vCPUs (AMD EPYC)."]}